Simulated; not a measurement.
{"formula": "La3PtGa5O14", "space_group": "P321", "property": "effective masses", "method": {"name": "r²SCAN without spin–orbit coupling or phonons, as the bare bands' conductivity masses, averaged over each edge's carriers at 300 K", "program": "The DFT code and BoltzTraP2 26.3.1"}, "notes": ["A carrier's mass is the harmonic mean over directions.", "The distance to the next band is the least at one k-point, among the states within 0.1 eV of the edge.", "Spin–orbit coupling on its heavy atoms can change the masses markedly.", "Coordinates of k are in the reciprocal axes of the conventional cell.", "The remaining notes are on the crystal's structure and ground state.", "In our tests on compounds of Rh, Ir, Pd, Pt or Au with oxygen or a halogen, the gap in r²SCAN was typically 30 to 50% narrower than HSE06's, which may itself be too wide.", "With spin–orbit coupling a gap in r²SCAN is usually too narrow, so it needn't be nearer the real one than the gap without."], "caution": "Some of these results are doubtful; see the notes after them.", "values": {"electron_mass_mₑ": 5.4, "electron_masses_by_direction_mₑ": {"in the ab plane": 33, "along c": 2.0}, "electron_density_of_states_mass_mₑ": 13, "effective_density_of_conduction_states_at_300_K_per_cm3": 1.2e+21, "conduction_bottom_at": "near k = (0.29, 0.35, 0.28)", "distance_to_the_next_conduction_band_eV": 0.04, "hole_mass_mₑ": 3.1, "hole_masses_by_direction_mₑ": {"in the ab plane": 25, "along c": 1.1}, "hole_density_of_states_mass_mₑ": 7.9, "effective_density_of_valence_states_at_300_K_per_cm3": 5.5e+20, "valence_top_at": "H", "distance_to_the_next_valence_band_eV": 0.0}, "structure": {"cell": {"a": 8.234, "c": 5.187}, "sites": [["La", "3e", 0.422, 0, 0], ["Pt", "1a", 0, 0, 0], ["Ga", "2d", "1/3", "2/3", 0.4695], ["Ga", "3f", 0.7567, 0, 0.5], ["O", "2d", "1/3", "2/3", 0.8178], ["O", "6g", 0.0833, 0.2217, 0.7605], ["O", "6g", 0.1472, 0.6893, 0.3044]], "relaxed_in": "r²SCAN", "starting_structure": "a guess, made by putting other elements into another crystal's structure, and relaxing or resizing it with learned potentials"}, "ground_state": {"method": "r²SCAN", "program": "dft", "energy_above_hull_meV_per_atom": 0, "magnetic_order": "none"}, "notes_on_the_results": {"on_the_method": {"known_error": "We have no test on bands as narrow as its electrons' and holes', whose masses depend strongly on the functional, and whose real carriers often hop as small polarons."}}, "run_times": {"this_property": ["r²SCAN single point with band energies, 5 runs (23 atoms, 36 k-points): from 19 s (bands at 31 k-points) to 1.7 min (bands at 320 k-points) on 16 vCPUs, summing to 6.0 min.", "r²SCAN single point with band energies, 2 runs (23 atoms, 36 k-points): 14 s (bands at 9 k-points) and 31 s (bands at 1 k-point) on 4 vCPUs.", "BoltzTraP2, band interpolation and Boltzmann transport (23 atoms, 5 bands, 450 irreducible k-points): 24 s on 4 vCPUs (AMD EPYC).", "Together these used 1.7 vCPU-hours."]}}